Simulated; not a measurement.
{"film": "amorphous Ga–Zn oxide (Ga:Zn = 5:1)", "defect": "an oxygen vacancy", "series": "Oxygen vacancies in amorphous Ga–Zn oxide (Ga:Zn = 5:1), from site to site", "method": "Plane-wave PAW DFT in our DFT code, at the one k-point (¼, ¼, ¼) and at the film's own fixed lattice. r²SCAN found the structures, with the middle of a smooth cutoff at 330 eV in the searches and then at 540 eV. HSE06, DD-PBE0 and HISS are single points at those structures, at 510 eV. DD-PBE0 has 1/ε∞ = 0.309 of exact exchange, by the film's calculated ε∞, and HISS is a double range-separated hybrid. An even number of electrons was relaxed without spin, and then tested for a lower magnetic state in r²SCAN, but in the hybrids only at saddles with a narrow gap. \"HSE06, relaxed\" is no single point, but has each structure converged again in HSE06. At each charge DFT relaxed starting structures about the site, and for a full shell that stayed there a learned potential proposed more. The lowest form at the site was taken, which needn't be the lowest in the cell. Where hops were searched, it then settled, step by step, into any lower minimum that it reaches with its electrons kept, either over less than 0.2 eV or, if that minimum is no hop away, by a way no higher than its lowest hop. Values are for the settled form unless they say otherwise. A vacancy lies at that O site of the perfect film which is left over when all O are matched to those by the least movement, so it can move while trapped electrons stay on some of the same metals. An ionised one often settles at another site, and its main level then includes that move. Annealing, which wasn't done, would let an ionised one find lower sites and the glass close up further about it, and so raise its levels. A hop moves an O or H by over 1.5 Å to another site, or changes what an H is bonded to. It keeps any trapped electrons at every minimum and saddle on its way, and in r²SCAN has a barrier back of at least 0.15 eV. Its barrier is r²SCAN's highest saddle over the start, with no zero-point energy or correction for images. Where it has several, those within 0.1 eV of that one were tested too, and some lower ones, as where its prefactor is large. Its rate adds the waiting time over any of them that lengthens the wait by a quarter or more in some method. An untested one may still be the slowest. A rate is along that one way, and counts no time in any minimum but the start. A hop's end may fall further. A single hop may be undone, so these aren't the activation energies of diffusion. Climbing-image nudged elastic bands (NEBs) ran towards the likeliest neighbouring minima. A saddle was sought at each hump, and any that converged was relaxed down both sides, until saddles, or NEBs with no hump, joined the two ends, or a few rounds had run. The lowest hops found are given, with each sort of end in turn. Rates are from harmonic transition-state theory with quantum modes and no thermal expansion, times Skodje and Truhlar's tunnelling factor for a parabolic barrier. A prefactor is one saddle's rate divided by exp(−barrier/kT), so it includes the zero-point energy, which the barrier leaves out. Every method's rate has r²SCAN's prefactor, in which any other mode within 15 cm⁻¹ of zero counts as 15. The modes are the whole cell's, at the lower cutoff. Structures and charges are r²SCAN's. In, Ga and Zn count as bonded to O within 2.65, 2.35 and 2.5 Å, and to H within 2.45, 2.2 and 2.25. A bond to O is broken or made if it passes that by 0.15 Å on both sides. Coordinates are in Å from the O, the vacant site, the H or the middle of two H.", "film's_making": "The film is modelled by 8 cubic, periodic and stoichiometric cells of 174 atoms, with no surface and no hydrogen of their own. A learned potential cooled each from a melt, at 10 K/ps from 1,900 to 700 K, at no pressure. r²SCAN relaxed the cells to zero pressure, though a cube keeps a shear stress of about 1 GPa, and aged them: it put a vacancy (neutral, and +2) or a proton at each O, or a hydride beside each metal atom, relaxed, undid that and relaxed again, and kept any form that was over 0.04 eV lower with no O–O or metal–metal bond. A wider search can still find lower ones. A sputtered or ALD film isn't made so, and its structure may differ.", "known_errors": "At 34 sites r²SCAN's search was repeated with twice the effort and another seed. Of their 50 lowest barriers, 37 stayed within 0.05 eV. The rest moved by a median of 24%, and three several-fold, mostly as the defect began in another form. At the full cutoff and with opposite finite differences, 12 hops' r²SCAN prefactors moved by 0.08 of a decade (root mean square; 20%), but the harmonic approximation itself wasn't tested. Converged again in cells eight times as large, in r²SCAN at the lower cutoff, 61 barriers moved by 0.10 eV (root mean square; 12% of their mean), and most where the defect rearranges the film widely. Nine more had saddles whose filled level lay over r²SCAN's conduction edge or within 0.3 eV of it, and at least four of those ionised. Even with their electrons kept at the defect, the nine fell by 25% on average (17% in HSE06 at those structures), and two by over 75%. At the same structures, 31 r²SCAN barriers differed in VASP by 0.05 eV (root mean square; 6%). Against the RPA at the same structures, 36 barriers of defects with H were on average 12% lower in r²SCAN, and 7 to 8% in HSE06 and DD-PBE0, while HISS's scattered by 12%. For 24 of bare vacancies, the root mean square difference was 5% in HSE06 and DD-PBE0, 10% in r²SCAN and 14% in HISS. ", "lab_check": "We found no measured barrier or rate that is known to be this defect's, so these values are unchecked. Models of films' anneals and transistors' drift that were built on like calculations have missed their tests against measurements.", "cell": {"atoms": "Ga60 Zn12 O102", "side_Å": 12.86, "film's_density_g/cm³": 5.2}, "site": "cell 7, site 72 (Ga3), an O that was chosen at random, apart from its cell's others", "charges": [{"charge": "+2", "start": {"vacant_O_site_in_the_perfect_film": {"its_metals_(and_how_many_O_each_has)": "Ga at 1.83 Å (4 O), Ga at 1.86 Å (4 O), Ga at 1.98 Å (5 O)", "Bader_charge_e": -1.34, "electron's_potential_energy_over_the_mean_at_O_eV": 0.26}}, "search": "21 relaxations at neighbouring places, 53 NEBs and 59 saddles, after pooling with another search in this cell", "hops": [{"hop": "the vacancy moves", "saddles_on_the_way": 4, "at_the_highest": "a rearrangement on the way", "film's_change": {"furthest_move": "O by 2.01 Å", "move_over_0.5_Å": "12 O, 5 Ga and 1 Zn", "bonds_broken": "7 Ga–O and 3 Zn–O", "bonds_made": "8 Ga–O and 4 Zn–O"}, "saddle": {"its_unstable_mode_moves_most": "Ga", "moving_O's_metals": "Ga at 1.89 Å (4 O), Ga at 1.92 Å (5 O), Ga at 2.32 Å (4 O)", "atoms_within_3.5_Å_of_the_moving_O_xyz": "O 0.00 0.00 0.00; Ga -0.08 0.66 -1.77; Ga -1.57 -1.11 0.03; Ga 1.50 -1.77 0.00; Ga 1.43 0.91 1.68; O -0.06 -2.50 -0.63; O 1.97 -0.95 1.57; O -2.44 -0.39 -1.52; O 1.69 2.36 0.62; O 1.59 1.38 -2.14; O 0.27 -0.72 -2.95; O -2.63 -0.94 1.57; O -1.25 2.01 -2.22; O 0.29 1.48 3.00; O 2.76 -1.57 -1.30", "imaginary_wavenumber_cm⁻¹": 109}, "end": {"metals_about_the_emptied_site": "Ga2Zn"}, "end_over_the_start_eV": {"r²SCAN": 0.05, "HSE06": 0.0, "DD-PBE0": -0.03, "HISS": 0.05, "HSE06, relaxed": -0.01}, "barrier_eV": {"r²SCAN": 0.43, "HSE06": 0.42, "DD-PBE0": 0.45, "HISS": 0.66, "HSE06, relaxed": 0.41}, "barrier's_range_across_methods": {"eV": 0.24, "percent_of_their_mean": 51}, "repeats": [{"method": "Exact exchange with RPA correlation in our DFT code, on r²SCAN's orbitals, with a screening cutoff of 200 eV and at the same k-point and structures. The program warns of so coarse a mesh, but in one InGaZnO₄ cell a 2×2×2 one moved a level and two barriers by under 0.01 eV (about 1% of a barrier).", "barrier_eV": 0.36}], "zero-point_change_eV": -0.03, "other_saddles_that_slow_it": [{"over_r²SCAN's_highest_eV": {"r²SCAN": -0.03, "HSE06": -0.04, "DD-PBE0": -0.08, "HISS": -0.29}, "imaginary_wavenumber_cm⁻¹": 124, "zero-point_change_eV": 0.0, "prefactor_THz": {"100 °C": 0.78, "250 °C": 0.82, "400 °C": 0.83}}, {"over_r²SCAN's_highest_eV": {"r²SCAN": -0.09, "HSE06": -0.17, "DD-PBE0": -0.24, "HISS": -0.43}, "imaginary_wavenumber_cm⁻¹": 67, "zero-point_change_eV": 0.03, "prefactor_THz": {"100 °C": 0.38, "250 °C": 0.43, "400 °C": 0.45}}], "rates": {"100 °C": {"prefactor_THz": 1.7, "log10_of_the_rate_per_second": {"r²SCAN": 6.2, "HSE06": 6.4, "DD-PBE0": 6.1, "HISS": 3.4, "HSE06, relaxed": 6.4}, "range_in_decades": 3.1}, "250 °C": {"prefactor_THz": 1.3, "log10_of_the_rate_per_second": {"r²SCAN": 7.7, "HSE06": 7.9, "DD-PBE0": 7.7, "HISS": 5.8, "HSE06, relaxed": 7.9}, "range_in_decades": 2.1}, "400 °C": {"prefactor_THz": 1.2, "log10_of_the_rate_per_second": {"r²SCAN": 8.5, "HSE06": 8.7, "DD-PBE0": 8.6, "HISS": 7.2, "HSE06, relaxed": 8.7}, "range_in_decades": 1.6}}, "notes": ["Its rates count the other saddles given too, while the barrier and the prefactor beside them are those of r²SCAN's highest alone. A height over it is from single points at both saddles, as the search left them, with spin tested only at a narrow gap. Relaxed HSE06 takes HSE06's."]}, {"hop": "the vacancy moves", "saddles_on_the_way": 4, "film's_change": {"furthest_move": "O by 2.99 Å", "move_over_0.5_Å": "20 O, 9 Ga and 1 Zn", "bonds_broken": "10 Ga–O and 4 Zn–O", "bonds_made": "11 Ga–O and 3 Zn–O"}, "saddle": {"its_unstable_mode_moves_most": "O", "moving_O's_metals": "Ga at 1.83 Å (4 O), Ga at 1.85 Å (4 O)", "atoms_within_3.5_Å_of_the_moving_O_xyz": "O 0.00 0.00 0.00; Ga -0.55 1.56 -0.79; Ga 0.80 -1.38 -0.93; Ga 1.41 -0.48 1.99; O 1.77 -1.88 0.59; O -2.06 1.68 0.26; O 1.78 -0.34 -2.07; O -2.30 -1.56 0.36; Ga -1.28 -2.01 1.89; O 0.96 1.16 2.65; O 0.78 2.77 -1.12; O -0.36 -2.49 -1.80; Ga -3.12 0.15 0.42; O -0.03 -1.30 3.02; Ga -2.10 -2.23 -1.39; Ga 3.16 0.49 -1.20; O 2.97 1.71 0.21", "imaginary_wavenumber_cm⁻¹": 50}, "end": {"metals_about_the_emptied_site": "Ga3"}, "end_over_the_start_eV": {"r²SCAN": 0.21, "HSE06": 0.28, "DD-PBE0": 0.32, "HISS": 0.45, "HSE06, relaxed": 0.24}, "barrier_eV": {"r²SCAN": 0.44, "HSE06": 0.41, "DD-PBE0": 0.41, "HISS": 0.4, "HSE06, relaxed": 0.42}, "barrier's_range_across_methods": {"eV": 0.04, "percent_of_their_mean": 9}, "zero-point_change_eV": 0.0, "other_saddles_that_slow_it": [{"over_r²SCAN's_highest_eV": {"r²SCAN": -0.04, "HSE06": -0.04, "DD-PBE0": -0.04, "HISS": -0.03}, "imaginary_wavenumber_cm⁻¹": 124, "zero-point_change_eV": 0.0, "prefactor_THz": {"100 °C": 0.78, "250 °C": 0.82, "400 °C": 0.83}}, {"over_r²SCAN's_highest_eV": {"r²SCAN": -0.07, "HSE06": -0.12, "DD-PBE0": -0.16, "HISS": -0.21}, "imaginary_wavenumber_cm⁻¹": 93, "zero-point_change_eV": 0.04, "prefactor_THz": {"100 °C": 1.0, "250 °C": 1.3, "400 °C": 1.4}}], "rates": {"100 °C": {"prefactor_THz": 1.7, "log10_of_the_rate_per_second": {"r²SCAN": 6.1, "HSE06": 6.4, "DD-PBE0": 6.5, "HISS": 6.6, "HSE06, relaxed": 6.3}, "range_in_decades": 0.5}, "250 °C": {"prefactor_THz": 1.8, "log10_of_the_rate_per_second": {"r²SCAN": 7.7, "HSE06": 8.0, "DD-PBE0": 8.0, "HISS": 8.1, "HSE06, relaxed": 7.9}, "range_in_decades": 0.4}, "400 °C": {"prefactor_THz": 1.8, "log10_of_the_rate_per_second": {"r²SCAN": 8.6, "HSE06": 8.8, "DD-PBE0": 8.9, "HISS": 8.9, "HSE06, relaxed": 8.8}, "range_in_decades": 0.3}}, "notes": ["In HISS there is little or no barrier back, so the end wouldn't last.", "Its rates count the other saddles given too, while the barrier and the prefactor beside them are those of r²SCAN's highest alone. A height over it is from single points at both saddles, as the search left them, with spin tested only at a narrow gap. Relaxed HSE06 takes HSE06's."]}, {"hop": "the vacancy moves", "saddles_on_the_way": 3, "film's_change": {"furthest_move": "O by 1.67 Å", "move_over_0.5_Å": "14 O and 4 Ga", "bonds_broken": "6 Ga–O and 4 Zn–O", "bonds_made": "6 Ga–O and 3 Zn–O"}, "saddle": {"its_unstable_mode_moves_most": "O", "moving_O's_metals": "Ga at 1.80 Å (4 O), Ga at 1.84 Å (5 O)", "atoms_within_3.5_Å_of_the_moving_O_xyz": "O 0.00 0.00 0.00; Ga -0.72 -1.34 -0.96; Ga 1.25 0.43 1.27; O 2.62 0.16 -0.09; Ga -0.41 2.63 0.15; O -2.41 -0.58 -1.04; O 1.24 2.26 0.77; Ga 2.08 0.68 -1.72; O -1.85 1.78 1.16; O -1.39 2.13 -1.37; O 1.66 -1.34 1.96; O -0.72 -2.84 0.19; Ga -0.01 -2.31 1.84; Ga -2.77 1.11 -0.35; Ga -1.54 0.57 2.56; O 0.20 1.05 2.91; O 0.05 -1.77 -2.56; O -1.09 -1.26 2.96", "imaginary_wavenumber_cm⁻¹": 148}, "end": {"metals_about_the_emptied_site": "Ga4"}, "end_over_the_start_eV": {"r²SCAN": 0.38, "HSE06": 0.35, "DD-PBE0": 0.32, "HISS": 0.3, "HSE06, relaxed": 0.35}, "barrier_eV": {"r²SCAN": 0.81, "HSE06": 0.79, "DD-PBE0": 0.75, "HISS": 0.73, "HSE06, relaxed": 0.78}, "barrier's_range_across_methods": {"eV": 0.08, "percent_of_their_mean": 10}, "zero-point_change_eV": 0.02, "rates": {"100 °C": {"prefactor_THz": 2.7, "log10_of_the_rate_per_second": {"r²SCAN": 1.5, "HSE06": 1.8, "DD-PBE0": 2.3, "HISS": 2.6, "HSE06, relaxed": 1.8}, "range_in_decades": 1.1}, "250 °C": {"prefactor_THz": 3.1, "log10_of_the_rate_per_second": {"r²SCAN": 4.7, "HSE06": 4.9, "DD-PBE0": 5.2, "HISS": 5.5, "HSE06, relaxed": 4.9}, "range_in_decades": 0.8}, "400 °C": {"prefactor_THz": 3.3, "log10_of_the_rate_per_second": {"r²SCAN": 6.5, "HSE06": 6.6, "DD-PBE0": 6.9, "HISS": 7.0, "HSE06, relaxed": 6.6}, "range_in_decades": 0.6}}}]}, {"charge": "0", "start": {"vacant_O_site_in_the_perfect_film": {"its_metals_(and_how_many_O_each_has)": "Ga at 1.83 Å (4 O), Ga at 1.86 Å (4 O), Ga at 1.98 Å (5 O)", "Bader_charge_e": -1.34, "electron's_potential_energy_over_the_mean_at_O_eV": 0.26}, "trapped_electrons": {"of_the_highest_filled_level": "Ga with 3 O has 21% (and gains 0.60 e), Ga with 3 O has 20% (and gains 0.60 e)", "closest_of_those_metals": "Ga–Ga at 2.49 Å, against 3.25 in the perfect film"}}, "search": "14 relaxations at neighbouring places, 19 NEBs and 20 saddles", "ionising": "It can give electrons to the conduction band. In r²SCAN the lowest such way found has its top 0.97 eV over the start. That is only an upper bound, and has no rate, since the band lies well over its true edge at this k-point. That way is lower than any hop that was found at this charge, so in r²SCAN it would probably ionise first.", "hops": [{"hop": "the vacancy moves", "saddles_on_the_way": 1, "film's_change": {"furthest_move": "O by 2.08 Å", "move_over_0.5_Å": "1 O", "bonds_broken": "1 Ga–O", "bonds_made": "2 Ga–O"}, "saddle": {"its_unstable_mode_moves_most": "O", "moving_O's_metals": "Ga at 1.85 Å (4 O), Ga at 2.07 Å (4 O), Ga at 2.34 Å (4 O)", "atoms_within_3.5_Å_of_the_moving_O_xyz": "O 0.00 0.00 0.00; Ga -1.00 -0.40 1.50; Ga 1.56 1.34 0.23; Ga -0.88 2.03 -0.76; Ga -0.17 -2.30 -0.52; O 2.58 0.34 -0.92; Ga 1.61 -0.72 -2.13; O 0.39 0.69 -2.73; O -2.62 0.40 1.25; O 2.16 0.94 1.96; O -2.32 1.32 -1.68; O 0.36 -2.10 -2.33; O -0.54 0.50 3.08; Zn -1.49 0.09 -2.93; O -0.88 -2.03 2.44; O -1.47 2.91 0.83; O -1.97 -2.79 -0.10", "imaginary_wavenumber_cm⁻¹": 404}, "end": {"trapped_electrons": {"of_the_highest_filled_level": "Ga with 3 O has 24% (and gains 0.74 e), Ga with 4 O has 16% (and gains 0.47 e)", "closest_of_those_metals": "Ga–Ga at 2.53 Å, against 3.21 in the perfect film"}, "metals_about_the_emptied_site": "Ga3"}, "end_over_the_start_eV": {"r²SCAN": -0.45, "HSE06": -0.46, "DD-PBE0": -0.49, "HISS": -0.57, "HSE06, relaxed": -0.46}, "barrier_eV": {"r²SCAN": 1.55, "HSE06": 1.8, "DD-PBE0": 2.01, "HISS": 2.26, "HSE06, relaxed": 1.8}, "barrier's_range_across_methods": {"eV": 0.71, "percent_of_their_mean": 38}, "repeats": [{"method": "Exact exchange with RPA correlation in our DFT code, on r²SCAN's orbitals, with a screening cutoff of 200 eV and at the same k-point and structures. The program warns of so coarse a mesh, but in one InGaZnO₄ cell a 2×2×2 one moved a level and two barriers by under 0.01 eV (about 1% of a barrier).", "barrier_eV": 1.94}], "zero-point_change_eV": -0.07, "rates": {"100 °C": {"prefactor_THz": 120.0, "log10_of_the_rate_per_second": {"HSE06": -10.2, "DD-PBE0": -13.0, "HISS": -16.5, "HSE06, relaxed": -10.2}, "range_in_decades": 6.3}, "250 °C": {"prefactor_THz": 93.0, "log10_of_the_rate_per_second": {"HSE06": -3.4, "DD-PBE0": -5.4, "HISS": -7.8, "HSE06, relaxed": -3.3}, "range_in_decades": 4.5}, "400 °C": {"prefactor_THz": 83.0, "log10_of_the_rate_per_second": {"HSE06": 0.5, "DD-PBE0": -1.1, "HISS": -3.0, "HSE06, relaxed": 0.5}, "range_in_decades": 3.5}}, "notes": ["At the saddle, in r²SCAN, the highest filled level lies over the conduction edge or within 0.3 eV of it, so in a larger cell the band may take its electrons.", "At the saddle, in HISS, two electrons are unpaired, though the structure was found without spin."]}]}], "note_on_the_runs": "A run of rough relaxations has up to four, with the time of all and the steps of the longest.", "run_times": ["rough r²SCAN relaxations of a search, in our DFT code, 12 runs (173 atoms): 228 to 832 s each on 4 vCPUs (AMD EPYC, Intel Xeon).", "rough r²SCAN bands, with their saddles and descents, in our DFT code, 60 runs (173 atoms): 255 to 4,520 s each on 4 vCPUs (AMD EPYC, Intel Xeon).", "rough r²SCAN bands, with their saddles and descents, in our DFT code, 12 runs (173 atoms): 162 to 1,199 s each on 8 vCPUs (AMD EPYC, AMD EPYC 9755, Intel Xeon).", "a rough r²SCAN saddle and its descents, in our DFT code, 2 runs (173 atoms): 320 to 372 s each on 4 vCPUs (AMD EPYC 9755).", "r²SCAN saddle search and single point, in our DFT code, 5 runs (173 atoms): 182 to 1,021 s each on 8 vCPUs (AMD EPYC, AMD EPYC 9755).", "single points in HSE06, DD-PBE0, HISS, with the search for lower states, in our DFT code, 2 runs (173 atoms): 1,014 to 1,626 s each on 16 vCPUs (AMD EPYC 9755, Intel Xeon 6975P-C).", "HSE06 saddle search and single point, in our DFT code, 4 runs (173 atoms): 26 to 34 s each on one H100.", "r²SCAN relaxation and single point, in our DFT code, 4 runs (173 atoms): 258 to 377 s each on 8 vCPUs (AMD EPYC 9755, Intel Xeon).", "single points in HSE06, DD-PBE0, HISS, with the search for lower states, in our DFT code, 6 runs (173 atoms): 37 to 261 s each on one H100.", "HSE06 relaxation and single point, in our DFT code, 4 runs (173 atoms): 22 to 29 s each on one H100.", "the whole cell's rough r²SCAN force constants, by finite differences, in our DFT code, 9 runs (173 atoms): 165 to 219 s each on one H100.", "single point with r²SCAN, then the RPA, in our DFT code, 4 runs (173 atoms): 90 to 94 s each on one H100.", "single points in r²SCAN, HSE06, DD-PBE0, HISS, with the search for lower states, in our DFT code, 5 runs (173 atoms): 44 to 50 s each on one H100."]}